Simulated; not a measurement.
{"formula": "PdGe2Te4", "space_group": "R-3m", "property": "Bader charges", "method": {"name": "r²SCAN+rVV10, with Bader's analysis of the density", "program": "our DFT code", "known_error": "In our tests on over 100 crystals, our DFT code's and VASP's mean charges of an element differed by 0.01 e in the median, and by about 0.3 e at most, in perchlorates, where our DFT code's match a calculation with all the electrons."}, "notes": ["Sites are numbered by element in the order of the structure's list, and are given only where an element's atoms differ by 0.05 e or more.", "A Bader charge is not an oxidation state: in a salt it's usually smaller, and in an alloy it also counts how the atoms share the space.", "Our own script averages the atoms' charges, and gives any maximum of the density on a bond between two like atoms of a non-metal or metalloid to those atoms.", "Electrons between the atoms, as in an electride, count as an atom's unless the density has a maximum there.", "The values leave out spin–orbit coupling."], "values": {"mean_charges_e": {"Pd": -0.14, "Ge": 0.37, "Te": -0.15}, "charges_of_unlike_sites_e": {"Te1": -0.3, "Te2": 0.0}, "mean_basin_volumes_Å3": {"Pd": 18.1, "Ge": 19.5, "Te": 32.2}}, "structure": {"cell": {"a": 4.035, "c": 39.553}, "sites": [["Pd", "3a", 0, 0, 0], ["Ge", "6c", 0, 0, 0.2456], ["Te", "6c", 0, 0, 0.125], ["Te", "6c", 0, 0, 0.3686]], "relaxed_in": "r²SCAN+rVV10", "starting_structure": "a guess, made by putting other elements into another crystal's structure, and relaxing or resizing it with learned potentials"}, "ground_state": {"method": "r²SCAN+rVV10", "program": "our DFT code", "energy_above_hull_meV_per_atom": 10, "magnetic_order": "none"}, "run_times": {"this_property": ["Our DFT code, r²SCAN+rVV10 single point with Bader charges (7 atoms, 432 k-points): 22 s on 4 vCPUs (AMD EPYC)."]}}